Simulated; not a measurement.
{"formula": "Sc2Mn5B4", "space_group": "Fmmm", "property": "Bader charges", "method": {"name": "r²SCAN, with Bader's analysis of the density", "program": "our DFT code", "known_error": "In our tests on over 100 crystals, our DFT code's and VASP's mean charges of an element differed by 0.01 e in the median, and by about 0.3 e at most, in perchlorates, where our DFT code's match a calculation with all the electrons."}, "notes": ["Sites are numbered by element in the order of the structure's list, and are given only where an element's atoms differ by 0.05 e or more.", "A Bader charge is not an oxidation state: in a salt it's usually smaller, and in an alloy it also counts how the atoms share the space.", "Our own script averages the atoms' charges, and gives any maximum of the density on a bond between two like atoms of a non-metal or metalloid to those atoms.", "Electrons between the atoms, as in an electride, count as an atom's unless the density has a maximum there.", "The remaining notes are on the crystal's structure and ground state.", "r²SCAN can give a metal moments that are too large, or that the real one lacks, and can choose the wrong order."], "values": {"mean_charges_e": {"Sc": 1.62, "Mn": 0.2, "B": -1.06}, "charges_of_unlike_sites_e": {"Mn1": -0.04, "Mn2": 0.31, "Mn3": 0.2}, "mean_basin_volumes_Å3": {"Sc": 10.7, "Mn": 11.9, "B": 11.3}}, "structure": {"cell": {"a": 4.978, "b": 9.326, "c": 10.864}, "sites": [["Sc", "8i", 0, 0, 0.3546], ["Mn", "4a", 0, 0, 0], ["Mn", "8e", 0.25, 0.25, 0], ["Mn", "8f", 0.25, 0.25, 0.25], ["B", "16m", 0, 0.1404, 0.1396]], "relaxed_in": "r²SCAN", "starting_structure": "a guess, made by putting other elements into a known structure and scaling its cell"}, "ground_state": {"method": "r²SCAN", "program": "our DFT code", "energy_above_hull_meV_per_atom": 169, "magnetic_order": "ferromagnetic"}, "run_times": {"this_property": ["Our DFT code, r²SCAN single point with Bader charges (11 atoms, 720 k-points, spin-polarised): 42 s on 16 vCPUs (AMD EPYC)."]}}